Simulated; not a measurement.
{"series": "Thermal ALD on η₂-CuAl(001) from Cu(dmap)2", "what_changes": "the co-reactant", "about": "These values are gathered from the members' own records, and the series may have further members that aren't given here. A pair of members is compared in the methods that have both. The methods disagree on it if two put it in opposite orders, each by more than any stated margin, and it's otherwise too close to tell if one is within that margin. Signs are counted likewise. A percentage is null where the mean size is within the margin. Agreement between methods doesn't show that they're right.", "quantities": [{"quantity": "the lowest temperature at which the film grows, limited or not, in K", "methods_and_checks": ["Our own mean-field simulations of thermal ALD on one face of the film, every 25 °C from 50 to 650 °C, with rate constants from plane-wave DFT: rev-vdW-DF2's structures and vibrations, and each functional's single points. Doses are 10 Pa of the precursor for 2 s and 100 Pa of each co-reactant for 10 s. optB88-vdW is close kin to rev-vdW-DF2, and RPBE has no dispersion, which can give a molecule a false barrier to landing. The model has only the film's own surface and buries free carbon only where a quantity says so, so it can miss the decomposition that ends a real window. It assumes that by-products never return, so that an uphill cycle can run, that a dose of Si or B limits itself, and that just one layer of a compound film can react in a cycle, and mixes freely. It also assumes that H and a co-reactant's own species don't crowd the precursor's, though in DFT's layers they do. Many windows rest on that, so a note gives rev-vdW-DF2's value with shared crowding where it differs. Each cycle has its own list of steps, whose choice can change a carbon-bearing precursor's growth hundreds of times, and decide whether there is any. A full layer can jam, since a step's products need their whole size in it, which can give a false lack of growth. Growth can be very sensitive to those sizes: making one residue 7% smaller cut one cycle's a hundredfold, and giving fragments that differ only in H their own sizes, in place of one, moved some onsets by over 200 K, in several functionals alike. Growth counts as the film's where it's near its composition, the precursor doesn't go on depositing with its residues, and no one foreign solid stays favoured, with over one atom a nm² of its foreign elements on the face, through all the doses (in unlimited growth, the precursor's) of the last cycle, or of most of the last ones where they swing. One usually is after some dose, so a real film may be impure. Growth doesn't count as self-limited where a longer dose of the precursor, or of a co-reactant with Al or Zn, was found to raise the deposit steeply, to several layers. All four functionals put every checked deposition from a halide, a carbonyl or RuO4 too far uphill, by about half of its enthalpy's mean size, so a lack of growth, or etching, may be false even where they agree. This model missed our pass mark against published processes (70% of each outcome right, and temperatures within 50 K, better than guessing their median and 75% in order). So did an earlier version, whose cases guided its changes. It ran at its own doses, on flat faces, and is fitted to no case, but wasn't built blind to any. Growth counted, self-limited or not, at any temperature that the paper tried, unless one foreign solid stayed favoured. The figures are rev-vdW-DF2's. Its new cases are too few for a pass. Of 6 processes that grew the metal, it grew it in 3, but all of those are just old cases with one more dose. In 6 that grew an oxide or a nitride, it grew no metal, but nothing else either. For 7 precursors, its temperatures of decomposition were a mean 219 K from the published ones (42% of the absolute temperature; +162 K with its sign), or 120 K (23%; +40 K) if their carbon can become graphite, against 85 K for guessing their median. Many of the published ones are only upper bounds, and one is disputed. On the old cases, which are no test of the changes, it grew the metal in 19 of the 24 that did (RPBE in 4, and rev-vdW-DF2 in 2 if every adsorbate crowds every other), and wrongly in 3 of the 11 that didn't. It was off by 78 K (16%; +58 K) in 18 lowest reported temperatures of growth, against 47 K for guessing, and by 267 K (50%; +255 K) in 8 of decomposition, or 126 K (24%; +37 K) with graphite, against 86 K. Temperatures outside 50 to 650 °C count as those ends, and without graphite 9 of the 15 precursors didn't decompose below 650 °C. Most of the processes that grew the metal burn the ligands of Ru, Rh or Ir, and none confirms the model's growth from a chloride, or of a silicide or an aluminide. The model also missed our pass mark on published processes for Co, Cu, Ni, Pt, W and four nitrides, with no silicide or aluminide among them. They were listed beforehand, but the model was then changed after runs on closely related cycles, and a few weren't calculated. In rev-vdW-DF2 it grew the metal in 13 of 15 that did (7 if every adsorbate crowds every other, and 4 in RPBE), though two of those were only a Cu precursor's own decomposition. The count stayed at 13 until more of nitrogen's steps were added, which made it 14, but that came after these results had been seen, so the gain is no test. It grew the metal in just 2 of 12 more that had been set aside as poorer tests. It grew a conducting nitride in 2 of 10 that did, and only from 450 °C. Of 28 that gave an oxide, another nitride or nothing, it wrongly grew the conductor in 11 (4 with that crowding), and nothing in 14. With O₂ or O₃ as the only co-reactant, all 12 processes of Co, Cu, Ni and W really gave oxides, but it gave the metal in 7. It was off by a mean 122 K (23% of the absolute temperature; +89 K with its sign) in 11 lowest reported temperatures of growth, most of all on the nitrides, against 79 K for guessing their median. In 11 temperatures of decomposition, many only bounds and none on Cu or Ni, it was off by 264 K (51%; +264 K), or 135 K (26%; +84 K) with graphite, against 66 K. Those figures count as 650 °C the 2 that didn't grow below that, and the 7 that didn't decompose (1 with graphite)."], "members": [{"member": "Al(C2H5)3", "note": "None up to 923 K in rev-vdW-DF2, r²SCAN+rVV10, optB88-vdW and RPBE. The cycles already deposit from 523 K in rev-vdW-DF2 (solid C), 498 K in r²SCAN+rVV10 (solid C) and 498 K in optB88-vdW (solid C), and only the favouring of that solid keeps this from counting. How much of it would form wasn't calculated. Any metal from the precursor by itself grows at this compound face's rates, though it would soon cover the face, so such growth may be false. As the precursor lands, a ligand already lets go of much of its hold on the metal, so its binding includes that, and its first barriers aren't those of the whole molecule. Whether a search finds such a form is partly chance, and can make similar precursors' binding differ by over 2 eV. The precursor's carbon has no sink in the model's main runs, so any that stays shuts the face, and limits the growth by assumption. A lack of deposition by the precursor alone, or a window's upper end, is therefore no sign that it's stable. In the other limit, if its carbon can also become graphite with no barrier, which may be too easy, the precursor alone first goes on depositing at 175 °C in rev-vdW-DF2. Only bare C atoms and chains become graphite, so any other fragments can jam the face, and delay that by over 100 K. At 150 °C in rev-vdW-DF2, where no growth is given, Cu starts to deposit within 200 more cycles, though perhaps not as the pure film. A functional was run so long at one temperature at most, so growth may start late at others too. In rev-vdW-DF2 at 250 to 300 °C a dose converts or removes nearly all of the main solid in the one layer within reach, so with a deeper reach it might go on. Near or below the simulated amounts of O*, DFT's layers rebuild the face or react, so their saturation is unsure, and a real face may go on reacting."}, {"member": "Al(CH3)2Cl and then H2", "note": "None up to 923 K in rev-vdW-DF2, r²SCAN+rVV10, optB88-vdW and RPBE. The cycles already deposit from 623 K in r²SCAN+rVV10 (solid C), and only the favouring of that solid keeps this from counting. How much of it would form wasn't calculated. Any metal from the precursor by itself grows at this compound face's rates, though it would soon cover the face, so such growth may be false. As the precursor lands, a ligand already lets go of much of its hold on the metal, so its binding includes that, and its first barriers aren't those of the whole molecule. Whether a search finds such a form is partly chance, and can make similar precursors' binding differ by over 2 eV. The precursor's carbon has no sink in the model's main runs, so any that stays shuts the face, and limits the growth by assumption. A lack of deposition by the precursor alone, or a window's upper end, is therefore no sign that it's stable. In the other limit, if its carbon can also become graphite with no barrier, which may be too easy, the precursor alone first goes on depositing at 175 °C in rev-vdW-DF2. Only bare C atoms and chains become graphite, so any other fragments can jam the face, and delay that by over 100 K. In rev-vdW-DF2 at 375 to 400 °C a dose converts or removes nearly all of the main solid in the one layer within reach, so with a deeper reach it might go on. Near or below the simulated amounts of Cl* and O*, DFT's layers rebuild the face or react, so their saturation is unsure, and a real face may go on reacting."}, {"member": "Al(CH3)3", "note": "None up to 923 K in rev-vdW-DF2, r²SCAN+rVV10, optB88-vdW and RPBE. The cycles already deposit from 598 K in r²SCAN+rVV10 (solid C), and only the favouring of that solid keeps this from counting. How much of it would form wasn't calculated. Any metal from the precursor by itself grows at this compound face's rates, though it would soon cover the face, so such growth may be false. As the precursor lands, a ligand already lets go of much of its hold on the metal, so its binding includes that, and its first barriers aren't those of the whole molecule. Whether a search finds such a form is partly chance, and can make similar precursors' binding differ by over 2 eV. The precursor's carbon has no sink in the model's main runs, so any that stays shuts the face, and limits the growth by assumption. A lack of deposition by the precursor alone, or a window's upper end, is therefore no sign that it's stable. In the other limit, if its carbon can also become graphite with no barrier, which may be too easy, the precursor alone first goes on depositing at 175 °C in rev-vdW-DF2. Only bare C atoms and chains become graphite, so any other fragments can jam the face, and delay that by over 100 K. At 150 °C in RPBE, where no growth is given, Cu starts to deposit within 200 more cycles, though perhaps not as the pure film. A functional was run so long at one temperature at most, so growth may start late at others too. In rev-vdW-DF2 at 350 to 400 °C a dose converts or removes nearly all of the main solid in the one layer within reach, so with a deeper reach it might go on. Near or below the simulated amounts of O*, DFT's layers rebuild the face or react, so their saturation is unsure, and a real face may go on reacting."}, {"member": "Al(CH3)3 and then H2", "note": "None up to 923 K in rev-vdW-DF2, optB88-vdW and RPBE. Any metal from the precursor by itself grows at this compound face's rates, though it would soon cover the face, so such growth may be false. As the precursor lands, a ligand already lets go of much of its hold on the metal, so its binding includes that, and its first barriers aren't those of the whole molecule. Whether a search finds such a form is partly chance, and can make similar precursors' binding differ by over 2 eV. The precursor's carbon has no sink in the model's main runs, so any that stays shuts the face, and limits the growth by assumption. A lack of deposition by the precursor alone, or a window's upper end, is therefore no sign that it's stable. In the other limit, if its carbon can also become graphite with no barrier, which may be too easy, the precursor alone first goes on depositing at 175 °C in rev-vdW-DF2. Only bare C atoms and chains become graphite, so any other fragments can jam the face, and delay that by over 100 K. At 125 °C in RPBE, where no growth is given, Cu starts to deposit within 200 more cycles, though perhaps not as the pure film. A functional was run so long at one temperature at most, so growth may start late at others too. In rev-vdW-DF2 at 375 to 400 °C a dose converts or removes nearly all of the main solid in the one layer within reach, so with a deeper reach it might go on. Near or below the simulated amounts of CH3* and O*, DFT's layers rebuild the face or react, so their saturation is unsure, and a real face may go on reacting.", "r²SCAN+rVV10": 373.0}, {"member": "Al(CH3CH(CH2)CH3)3", "note": "None up to 923 K in rev-vdW-DF2, r²SCAN+rVV10, optB88-vdW and RPBE. Any metal from the precursor by itself grows at this compound face's rates, though it would soon cover the face, so such growth may be false. As the precursor lands, a ligand already lets go of much of its hold on the metal, so its binding includes that, and its first barriers aren't those of the whole molecule. Whether a search finds such a form is partly chance, and can make similar precursors' binding differ by over 2 eV. The precursor's carbon has no sink in the model's main runs, so any that stays shuts the face, and limits the growth by assumption. A lack of deposition by the precursor alone, or a window's upper end, is therefore no sign that it's stable. In the other limit, if its carbon can also become graphite with no barrier, which may be too easy, the precursor alone first goes on depositing at 175 °C in rev-vdW-DF2. Only bare C atoms and chains become graphite, so any other fragments can jam the face, and delay that by over 100 K. At 200 °C in optB88-vdW the cycles don't settle, but swing, and their mean is given. Such swings need the model's uniform layer, and may not be real. In rev-vdW-DF2 at 250 to 300 °C a dose converts or removes nearly all of the main solid in the one layer within reach, so with a deeper reach it might go on. Near or below the simulated amounts of O*, DFT's layers rebuild the face or react, so their saturation is unsure, and a real face may go on reacting."}, {"member": "Al(N(CH3)2)3 and then H2", "note": "None up to 923 K in rev-vdW-DF2, r²SCAN+rVV10 and optB88-vdW. The cycles already deposit from 498 K in r²SCAN+rVV10 (solid Al2O3) and 423 K in optB88-vdW (solid C), and only the favouring of that solid keeps this from counting. How much of it would form wasn't calculated. Any metal from the precursor by itself grows at this compound face's rates, though it would soon cover the face, so such growth may be false. As the precursor lands, a ligand already lets go of much of its hold on the metal, so its binding includes that, and its first barriers aren't those of the whole molecule. Whether a search finds such a form is partly chance, and can make similar precursors' binding differ by over 2 eV. The precursor's carbon has no sink in the model's main runs, so any that stays shuts the face, and limits the growth by assumption. A lack of deposition by the precursor alone, or a window's upper end, is therefore no sign that it's stable. In the other limit, if its carbon can also become graphite with no barrier, which may be too easy, the precursor alone first goes on depositing at 175 °C in rev-vdW-DF2. Only bare C atoms and chains become graphite, so any other fragments can jam the face, and delay that by over 100 K. At 125 to 200 °C in rev-vdW-DF2; 125 to 200 °C in optB88-vdW; 175 °C in RPBE the cycles don't settle, but swing, and their mean is given. Such swings need the model's uniform layer, and may not be real. In rev-vdW-DF2 at 150 to 175, 250 to 275 and 400 °C a dose converts or removes nearly all of the main solid in the one layer within reach, so with a deeper reach it might go on. Near or below the simulated amounts of O*, DFT's layers rebuild the face or react, so their saturation is unsure, and a real face may go on reacting.", "RPBE": 723.0}, {"member": "AlCl3 and then H2", "note": "None up to 923 K in rev-vdW-DF2, r²SCAN+rVV10, optB88-vdW and RPBE. Any metal from the precursor by itself grows at this compound face's rates, though it would soon cover the face, so such growth may be false. As the precursor lands, a ligand already lets go of much of its hold on the metal, so its binding includes that, and its first barriers aren't those of the whole molecule. Whether a search finds such a form is partly chance, and can make similar precursors' binding differ by over 2 eV. The precursor's carbon has no sink in the model's main runs, so any that stays shuts the face, and limits the growth by assumption. A lack of deposition by the precursor alone, or a window's upper end, is therefore no sign that it's stable. In the other limit, if its carbon can also become graphite with no barrier, which may be too easy, the precursor alone first goes on depositing at 175 °C in rev-vdW-DF2. Only bare C atoms and chains become graphite, so any other fragments can jam the face, and delay that by over 100 K. At 125 to 150 °C in RPBE the cycles don't settle, but swing, and their mean is given. Such swings need the model's uniform layer, and may not be real. Near or below the simulated amounts of Cl* and O*, DFT's layers rebuild the face or react, so their saturation is unsure, and a real face may go on reacting."}, {"member": "AlH(CH3)2", "note": "None up to 923 K in rev-vdW-DF2, r²SCAN+rVV10 and RPBE. With shared crowding, 423 K. The cycles already deposit from 398 K in r²SCAN+rVV10 (solid Al2O3), and only the favouring of that solid keeps this from counting. How much of it would form wasn't calculated. Any metal from the precursor by itself grows at this compound face's rates, though it would soon cover the face, so such growth may be false. As the precursor lands, a ligand already lets go of much of its hold on the metal, so its binding includes that, and its first barriers aren't those of the whole molecule. Whether a search finds such a form is partly chance, and can make similar precursors' binding differ by over 2 eV. The precursor's carbon has no sink in the model's main runs, so any that stays shuts the face, and limits the growth by assumption. A lack of deposition by the precursor alone, or a window's upper end, is therefore no sign that it's stable. In the other limit, if its carbon can also become graphite with no barrier, which may be too easy, the precursor alone first goes on depositing at 175 °C in rev-vdW-DF2. Only bare C atoms and chains become graphite, so any other fragments can jam the face, and delay that by over 100 K. In rev-vdW-DF2 at 50 to 100, 250 to 275 and 375 to 400 °C a dose converts or removes nearly all of the main solid in the one layer within reach, so with a deeper reach it might go on. Near or below the simulated amounts of O*, DFT's layers rebuild the face or react, so their saturation is unsure, and a real face may go on reacting.", "optB88-vdW": 348.0}, {"member": "AlH3(N(CH3)3)", "note": "None up to 923 K in rev-vdW-DF2, r²SCAN+rVV10 and RPBE. Perhaps lower in optB88-vdW. The cycles already deposit from 398 K in r²SCAN+rVV10 (solid Al2O3), and only the favouring of that solid keeps this from counting. How much of it would form wasn't calculated. Any metal from the precursor by itself grows at this compound face's rates, though it would soon cover the face, so such growth may be false. As the precursor lands, a ligand already lets go of much of its hold on the metal, so its binding includes that, and its first barriers aren't those of the whole molecule. Whether a search finds such a form is partly chance, and can make similar precursors' binding differ by over 2 eV. The precursor's carbon has no sink in the model's main runs, so any that stays shuts the face, and limits the growth by assumption. A lack of deposition by the precursor alone, or a window's upper end, is therefore no sign that it's stable. In the other limit, if its carbon can also become graphite with no barrier, which may be too easy, the precursor alone first goes on depositing at 175 °C in rev-vdW-DF2. Only bare C atoms and chains become graphite, so any other fragments can jam the face, and delay that by over 100 K. At 125 to 150 °C in RPBE the cycles don't settle, but swing, and their mean is given. Such swings need the model's uniform layer, and may not be real. In rev-vdW-DF2 at 250 to 400 °C a dose converts or removes nearly all of the main solid in the one layer within reach, so with a deeper reach it might go on. Near or below the simulated amounts of O*, DFT's layers rebuild the face or react, so their saturation is unsure, and a real face may go on reacting.", "optB88-vdW": 323.0}, {"member": "AlI3 and then H2", "note": "None up to 923 K in rev-vdW-DF2, r²SCAN+rVV10, optB88-vdW and RPBE. Any metal from the precursor by itself grows at this compound face's rates, though it would soon cover the face, so such growth may be false. As the precursor lands, a ligand already lets go of much of its hold on the metal, so its binding includes that, and its first barriers aren't those of the whole molecule. Whether a search finds such a form is partly chance, and can make similar precursors' binding differ by over 2 eV. The precursor's carbon has no sink in the model's main runs, so any that stays shuts the face, and limits the growth by assumption. A lack of deposition by the precursor alone, or a window's upper end, is therefore no sign that it's stable. In the other limit, if its carbon can also become graphite with no barrier, which may be too easy, the precursor alone first goes on depositing at 175 °C in rev-vdW-DF2. Only bare C atoms and chains become graphite, so any other fragments can jam the face, and delay that by over 100 K. At 125 to 150 °C in RPBE the cycles don't settle, but swing, and their mean is given. Such swings need the model's uniform layer, and may not be real. Near or below the simulated amounts of O*, DFT's layers rebuild the face or react, so their saturation is unsure, and a real face may go on reacting."}]}, {"quantity": "the width of the film's window of self-limited growth up to 400 °C, in K (25 for each temperature in it)", "methods_and_checks": ["Our own mean-field simulations of thermal ALD on one face of the film, every 25 °C from 50 to 650 °C, with rate constants from plane-wave DFT: rev-vdW-DF2's structures and vibrations, and each functional's single points. Doses are 10 Pa of the precursor for 2 s and 100 Pa of each co-reactant for 10 s. optB88-vdW is close kin to rev-vdW-DF2, and RPBE has no dispersion, which can give a molecule a false barrier to landing. The model has only the film's own surface and buries free carbon only where a quantity says so, so it can miss the decomposition that ends a real window. It assumes that by-products never return, so that an uphill cycle can run, that a dose of Si or B limits itself, and that just one layer of a compound film can react in a cycle, and mixes freely. It also assumes that H and a co-reactant's own species don't crowd the precursor's, though in DFT's layers they do. Many windows rest on that, so a note gives rev-vdW-DF2's value with shared crowding where it differs. Each cycle has its own list of steps, whose choice can change a carbon-bearing precursor's growth hundreds of times, and decide whether there is any. A full layer can jam, since a step's products need their whole size in it, which can give a false lack of growth. Growth can be very sensitive to those sizes: making one residue 7% smaller cut one cycle's a hundredfold, and giving fragments that differ only in H their own sizes, in place of one, moved some onsets by over 200 K, in several functionals alike. Growth counts as the film's where it's near its composition, the precursor doesn't go on depositing with its residues, and no one foreign solid stays favoured, with over one atom a nm² of its foreign elements on the face, through all the doses (in unlimited growth, the precursor's) of the last cycle, or of most of the last ones where they swing. One usually is after some dose, so a real film may be impure. Growth doesn't count as self-limited where a longer dose of the precursor, or of a co-reactant with Al or Zn, was found to raise the deposit steeply, to several layers. All four functionals put every checked deposition from a halide, a carbonyl or RuO4 too far uphill, by about half of its enthalpy's mean size, so a lack of growth, or etching, may be false even where they agree. This model missed our pass mark against published processes (70% of each outcome right, and temperatures within 50 K, better than guessing their median and 75% in order). So did an earlier version, whose cases guided its changes. It ran at its own doses, on flat faces, and is fitted to no case, but wasn't built blind to any. Growth counted, self-limited or not, at any temperature that the paper tried, unless one foreign solid stayed favoured. The figures are rev-vdW-DF2's. Its new cases are too few for a pass. Of 6 processes that grew the metal, it grew it in 3, but all of those are just old cases with one more dose. In 6 that grew an oxide or a nitride, it grew no metal, but nothing else either. For 7 precursors, its temperatures of decomposition were a mean 219 K from the published ones (42% of the absolute temperature; +162 K with its sign), or 120 K (23%; +40 K) if their carbon can become graphite, against 85 K for guessing their median. Many of the published ones are only upper bounds, and one is disputed. On the old cases, which are no test of the changes, it grew the metal in 19 of the 24 that did (RPBE in 4, and rev-vdW-DF2 in 2 if every adsorbate crowds every other), and wrongly in 3 of the 11 that didn't. It was off by 78 K (16%; +58 K) in 18 lowest reported temperatures of growth, against 47 K for guessing, and by 267 K (50%; +255 K) in 8 of decomposition, or 126 K (24%; +37 K) with graphite, against 86 K. Temperatures outside 50 to 650 °C count as those ends, and without graphite 9 of the 15 precursors didn't decompose below 650 °C. Most of the processes that grew the metal burn the ligands of Ru, Rh or Ir, and none confirms the model's growth from a chloride, or of a silicide or an aluminide. The model also missed our pass mark on published processes for Co, Cu, Ni, Pt, W and four nitrides, with no silicide or aluminide among them. They were listed beforehand, but the model was then changed after runs on closely related cycles, and a few weren't calculated. In rev-vdW-DF2 it grew the metal in 13 of 15 that did (7 if every adsorbate crowds every other, and 4 in RPBE), though two of those were only a Cu precursor's own decomposition. The count stayed at 13 until more of nitrogen's steps were added, which made it 14, but that came after these results had been seen, so the gain is no test. It grew the metal in just 2 of 12 more that had been set aside as poorer tests. It grew a conducting nitride in 2 of 10 that did, and only from 450 °C. Of 28 that gave an oxide, another nitride or nothing, it wrongly grew the conductor in 11 (4 with that crowding), and nothing in 14. With O₂ or O₃ as the only co-reactant, all 12 processes of Co, Cu, Ni and W really gave oxides, but it gave the metal in 7. It was off by a mean 122 K (23% of the absolute temperature; +89 K with its sign) in 11 lowest reported temperatures of growth, most of all on the nitrides, against 79 K for guessing their median. In 11 temperatures of decomposition, many only bounds and none on Cu or Ni, it was off by 264 K (51%; +264 K), or 135 K (26%; +84 K) with graphite, against 66 K. Those figures count as 650 °C the 2 that didn't grow below that, and the 7 that didn't decompose (1 with graphite)."], "members": [{"member": "Al(C2H5)3", "note": "Any metal from the precursor by itself grows at this compound face's rates, though it would soon cover the face, so such growth may be false. As the precursor lands, a ligand already lets go of much of its hold on the metal, so its binding includes that, and its first barriers aren't those of the whole molecule. Whether a search finds such a form is partly chance, and can make similar precursors' binding differ by over 2 eV. The precursor's carbon has no sink in the model's main runs, so any that stays shuts the face, and limits the growth by assumption. A lack of deposition by the precursor alone, or a window's upper end, is therefore no sign that it's stable. In the other limit, if its carbon can also become graphite with no barrier, which may be too easy, the precursor alone first goes on depositing at 175 °C in rev-vdW-DF2. Only bare C atoms and chains become graphite, so any other fragments can jam the face, and delay that by over 100 K. At 150 °C in rev-vdW-DF2, where no growth is given, Cu starts to deposit within 200 more cycles, though perhaps not as the pure film. A functional was run so long at one temperature at most, so growth may start late at others too. In rev-vdW-DF2 at 250 to 300 °C a dose converts or removes nearly all of the main solid in the one layer within reach, so with a deeper reach it might go on. Near or below the simulated amounts of O*, DFT's layers rebuild the face or react, so their saturation is unsure, and a real face may go on reacting.", "rev-vdW-DF2": 0.0, "r²SCAN+rVV10": 0.0, "optB88-vdW": 0.0, "RPBE": 0.0}, {"member": "Al(CH3)2Cl and then H2", "note": "Any metal from the precursor by itself grows at this compound face's rates, though it would soon cover the face, so such growth may be false. As the precursor lands, a ligand already lets go of much of its hold on the metal, so its binding includes that, and its first barriers aren't those of the whole molecule. Whether a search finds such a form is partly chance, and can make similar precursors' binding differ by over 2 eV. The precursor's carbon has no sink in the model's main runs, so any that stays shuts the face, and limits the growth by assumption. A lack of deposition by the precursor alone, or a window's upper end, is therefore no sign that it's stable. In the other limit, if its carbon can also become graphite with no barrier, which may be too easy, the precursor alone first goes on depositing at 175 °C in rev-vdW-DF2. Only bare C atoms and chains become graphite, so any other fragments can jam the face, and delay that by over 100 K. In rev-vdW-DF2 at 375 to 400 °C a dose converts or removes nearly all of the main solid in the one layer within reach, so with a deeper reach it might go on. Near or below the simulated amounts of Cl* and O*, DFT's layers rebuild the face or react, so their saturation is unsure, and a real face may go on reacting.", "rev-vdW-DF2": 0.0, "r²SCAN+rVV10": 0.0, "optB88-vdW": 0.0, "RPBE": 0.0}, {"member": "Al(CH3)3", "note": "Any metal from the precursor by itself grows at this compound face's rates, though it would soon cover the face, so such growth may be false. As the precursor lands, a ligand already lets go of much of its hold on the metal, so its binding includes that, and its first barriers aren't those of the whole molecule. Whether a search finds such a form is partly chance, and can make similar precursors' binding differ by over 2 eV. The precursor's carbon has no sink in the model's main runs, so any that stays shuts the face, and limits the growth by assumption. A lack of deposition by the precursor alone, or a window's upper end, is therefore no sign that it's stable. In the other limit, if its carbon can also become graphite with no barrier, which may be too easy, the precursor alone first goes on depositing at 175 °C in rev-vdW-DF2. Only bare C atoms and chains become graphite, so any other fragments can jam the face, and delay that by over 100 K. At 150 °C in RPBE, where no growth is given, Cu starts to deposit within 200 more cycles, though perhaps not as the pure film. A functional was run so long at one temperature at most, so growth may start late at others too. In rev-vdW-DF2 at 350 to 400 °C a dose converts or removes nearly all of the main solid in the one layer within reach, so with a deeper reach it might go on. Near or below the simulated amounts of O*, DFT's layers rebuild the face or react, so their saturation is unsure, and a real face may go on reacting.", "rev-vdW-DF2": 0.0, "r²SCAN+rVV10": 0.0, "optB88-vdW": 0.0, "RPBE": 0.0}, {"member": "Al(CH3)3 and then H2", "note": "Any metal from the precursor by itself grows at this compound face's rates, though it would soon cover the face, so such growth may be false. As the precursor lands, a ligand already lets go of much of its hold on the metal, so its binding includes that, and its first barriers aren't those of the whole molecule. Whether a search finds such a form is partly chance, and can make similar precursors' binding differ by over 2 eV. The precursor's carbon has no sink in the model's main runs, so any that stays shuts the face, and limits the growth by assumption. A lack of deposition by the precursor alone, or a window's upper end, is therefore no sign that it's stable. In the other limit, if its carbon can also become graphite with no barrier, which may be too easy, the precursor alone first goes on depositing at 175 °C in rev-vdW-DF2. Only bare C atoms and chains become graphite, so any other fragments can jam the face, and delay that by over 100 K. At 125 °C in RPBE, where no growth is given, Cu starts to deposit within 200 more cycles, though perhaps not as the pure film. A functional was run so long at one temperature at most, so growth may start late at others too. In rev-vdW-DF2 at 375 to 400 °C a dose converts or removes nearly all of the main solid in the one layer within reach, so with a deeper reach it might go on. Near or below the simulated amounts of CH3* and O*, DFT's layers rebuild the face or react, so their saturation is unsure, and a real face may go on reacting.", "rev-vdW-DF2": 0.0, "r²SCAN+rVV10": 25.0, "optB88-vdW": 0.0, "RPBE": 0.0}, {"member": "Al(CH3CH(CH2)CH3)3", "note": "Any metal from the precursor by itself grows at this compound face's rates, though it would soon cover the face, so such growth may be false. As the precursor lands, a ligand already lets go of much of its hold on the metal, so its binding includes that, and its first barriers aren't those of the whole molecule. Whether a search finds such a form is partly chance, and can make similar precursors' binding differ by over 2 eV. The precursor's carbon has no sink in the model's main runs, so any that stays shuts the face, and limits the growth by assumption. A lack of deposition by the precursor alone, or a window's upper end, is therefore no sign that it's stable. In the other limit, if its carbon can also become graphite with no barrier, which may be too easy, the precursor alone first goes on depositing at 175 °C in rev-vdW-DF2. Only bare C atoms and chains become graphite, so any other fragments can jam the face, and delay that by over 100 K. At 200 °C in optB88-vdW the cycles don't settle, but swing, and their mean is given. Such swings need the model's uniform layer, and may not be real. In rev-vdW-DF2 at 250 to 300 °C a dose converts or removes nearly all of the main solid in the one layer within reach, so with a deeper reach it might go on. Near or below the simulated amounts of O*, DFT's layers rebuild the face or react, so their saturation is unsure, and a real face may go on reacting.", "rev-vdW-DF2": 0.0, "r²SCAN+rVV10": 0.0, "optB88-vdW": 0.0, "RPBE": 0.0}, {"member": "Al(N(CH3)2)3 and then H2", "note": "Any metal from the precursor by itself grows at this compound face's rates, though it would soon cover the face, so such growth may be false. As the precursor lands, a ligand already lets go of much of its hold on the metal, so its binding includes that, and its first barriers aren't those of the whole molecule. Whether a search finds such a form is partly chance, and can make similar precursors' binding differ by over 2 eV. The precursor's carbon has no sink in the model's main runs, so any that stays shuts the face, and limits the growth by assumption. A lack of deposition by the precursor alone, or a window's upper end, is therefore no sign that it's stable. In the other limit, if its carbon can also become graphite with no barrier, which may be too easy, the precursor alone first goes on depositing at 175 °C in rev-vdW-DF2. Only bare C atoms and chains become graphite, so any other fragments can jam the face, and delay that by over 100 K. At 125 to 200 °C in rev-vdW-DF2; 125 to 200 °C in optB88-vdW; 175 °C in RPBE the cycles don't settle, but swing, and their mean is given. Such swings need the model's uniform layer, and may not be real. In rev-vdW-DF2 at 150 to 175, 250 to 275 and 400 °C a dose converts or removes nearly all of the main solid in the one layer within reach, so with a deeper reach it might go on. Near or below the simulated amounts of O*, DFT's layers rebuild the face or react, so their saturation is unsure, and a real face may go on reacting.", "rev-vdW-DF2": 0.0, "r²SCAN+rVV10": 0.0, "optB88-vdW": 0.0, "RPBE": 0.0}, {"member": "AlCl3 and then H2", "note": "Any metal from the precursor by itself grows at this compound face's rates, though it would soon cover the face, so such growth may be false. As the precursor lands, a ligand already lets go of much of its hold on the metal, so its binding includes that, and its first barriers aren't those of the whole molecule. Whether a search finds such a form is partly chance, and can make similar precursors' binding differ by over 2 eV. The precursor's carbon has no sink in the model's main runs, so any that stays shuts the face, and limits the growth by assumption. A lack of deposition by the precursor alone, or a window's upper end, is therefore no sign that it's stable. In the other limit, if its carbon can also become graphite with no barrier, which may be too easy, the precursor alone first goes on depositing at 175 °C in rev-vdW-DF2. Only bare C atoms and chains become graphite, so any other fragments can jam the face, and delay that by over 100 K. At 125 to 150 °C in RPBE the cycles don't settle, but swing, and their mean is given. Such swings need the model's uniform layer, and may not be real. Near or below the simulated amounts of Cl* and O*, DFT's layers rebuild the face or react, so their saturation is unsure, and a real face may go on reacting.", "rev-vdW-DF2": 0.0, "r²SCAN+rVV10": 0.0, "optB88-vdW": 0.0, "RPBE": 0.0}, {"member": "AlH(CH3)2", "note": "Any metal from the precursor by itself grows at this compound face's rates, though it would soon cover the face, so such growth may be false. As the precursor lands, a ligand already lets go of much of its hold on the metal, so its binding includes that, and its first barriers aren't those of the whole molecule. Whether a search finds such a form is partly chance, and can make similar precursors' binding differ by over 2 eV. The precursor's carbon has no sink in the model's main runs, so any that stays shuts the face, and limits the growth by assumption. A lack of deposition by the precursor alone, or a window's upper end, is therefore no sign that it's stable. In the other limit, if its carbon can also become graphite with no barrier, which may be too easy, the precursor alone first goes on depositing at 175 °C in rev-vdW-DF2. Only bare C atoms and chains become graphite, so any other fragments can jam the face, and delay that by over 100 K. In rev-vdW-DF2 at 50 to 100, 250 to 275 and 375 to 400 °C a dose converts or removes nearly all of the main solid in the one layer within reach, so with a deeper reach it might go on. Near or below the simulated amounts of O*, DFT's layers rebuild the face or react, so their saturation is unsure, and a real face may go on reacting.", "rev-vdW-DF2": 0.0, "r²SCAN+rVV10": 0.0, "optB88-vdW": 25.0, "RPBE": 0.0}, {"member": "AlH3(N(CH3)3)", "note": "Any metal from the precursor by itself grows at this compound face's rates, though it would soon cover the face, so such growth may be false. As the precursor lands, a ligand already lets go of much of its hold on the metal, so its binding includes that, and its first barriers aren't those of the whole molecule. Whether a search finds such a form is partly chance, and can make similar precursors' binding differ by over 2 eV. The precursor's carbon has no sink in the model's main runs, so any that stays shuts the face, and limits the growth by assumption. A lack of deposition by the precursor alone, or a window's upper end, is therefore no sign that it's stable. In the other limit, if its carbon can also become graphite with no barrier, which may be too easy, the precursor alone first goes on depositing at 175 °C in rev-vdW-DF2. Only bare C atoms and chains become graphite, so any other fragments can jam the face, and delay that by over 100 K. At 125 to 150 °C in RPBE the cycles don't settle, but swing, and their mean is given. Such swings need the model's uniform layer, and may not be real. In rev-vdW-DF2 at 250 to 400 °C a dose converts or removes nearly all of the main solid in the one layer within reach, so with a deeper reach it might go on. Near or below the simulated amounts of O*, DFT's layers rebuild the face or react, so their saturation is unsure, and a real face may go on reacting.", "rev-vdW-DF2": 0.0, "r²SCAN+rVV10": 0.0, "optB88-vdW": 0.0, "RPBE": 0.0}, {"member": "AlI3 and then H2", "note": "Any metal from the precursor by itself grows at this compound face's rates, though it would soon cover the face, so such growth may be false. As the precursor lands, a ligand already lets go of much of its hold on the metal, so its binding includes that, and its first barriers aren't those of the whole molecule. Whether a search finds such a form is partly chance, and can make similar precursors' binding differ by over 2 eV. The precursor's carbon has no sink in the model's main runs, so any that stays shuts the face, and limits the growth by assumption. A lack of deposition by the precursor alone, or a window's upper end, is therefore no sign that it's stable. In the other limit, if its carbon can also become graphite with no barrier, which may be too easy, the precursor alone first goes on depositing at 175 °C in rev-vdW-DF2. Only bare C atoms and chains become graphite, so any other fragments can jam the face, and delay that by over 100 K. At 125 to 150 °C in RPBE the cycles don't settle, but swing, and their mean is given. Such swings need the model's uniform layer, and may not be real. Near or below the simulated amounts of O*, DFT's layers rebuild the face or react, so their saturation is unsure, and a real face may go on reacting.", "rev-vdW-DF2": 0.0, "r²SCAN+rVV10": 0.0, "optB88-vdW": 0.0, "RPBE": 0.0}], "agreement": {"margin": 25.0, "all methods but RPBE": {"on_each_member's_sign": {"agree": 0, "disagree": 0, "too_close_to_tell": 10}, "on_each_pair's_order": {"agree": 0, "disagree": 0, "too_close_to_tell": 45}}, "all methods": {"on_each_member's_sign": {"agree": 0, "disagree": 0, "too_close_to_tell": 10}, "on_each_pair's_order": {"agree": 0, "disagree": 0, "too_close_to_tell": 45}}, "r²SCAN+rVV10 against rev-vdW-DF2": {"on_each_member's_sign": {"agree": 0, "disagree": 0, "too_close_to_tell": 10}, "on_each_pair's_order": {"agree": 0, "disagree": 0, "too_close_to_tell": 45}, "mean_difference": 2.5, "mean_absolute_difference_as_percent_of_the_mean_size": null, "mean_absolute_difference_in_changes_between_members_as_percent_of_their_mean_size": null}, "optB88-vdW against rev-vdW-DF2": {"on_each_member's_sign": {"agree": 0, "disagree": 0, "too_close_to_tell": 10}, "on_each_pair's_order": {"agree": 0, "disagree": 0, "too_close_to_tell": 45}, "mean_difference": 2.5, "mean_absolute_difference_as_percent_of_the_mean_size": null, "mean_absolute_difference_in_changes_between_members_as_percent_of_their_mean_size": null}, "RPBE against rev-vdW-DF2": {"on_each_member's_sign": {"agree": 0, "disagree": 0, "too_close_to_tell": 10}, "on_each_pair's_order": {"agree": 0, "disagree": 0, "too_close_to_tell": 45}, "mean_difference": 0.0, "mean_absolute_difference_as_percent_of_the_mean_size": null, "mean_absolute_difference_in_changes_between_members_as_percent_of_their_mean_size": null}}}]}